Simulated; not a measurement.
{"formula": "PmCmV2O8", "space_group": "I-4m2", "property": "magnetic ground state among collinear orders", "method": {"name": "r²SCAN", "program": "our DFT code", "known_error": "On compounds of Ce, Yb and the actinides in our tests, it told rightly whether a magnet has a net moment or is an antiferromagnet in 29 of 41, and gave moments to 30 of 43 that have no magnetic order."}, "notes": ["The moments are spins alone, and a site's is that within a sphere whose radius is about 0.4 of its atom's shortest bond.", "The values with spin–orbit coupling rest on a further run, with no atom moved and the spins started along c. All the others leave it out. That run, and the one without it on the same k-points, are VASP's in r²SCAN, since our DFT code can't add it with our PAW files that hold 4f electrons in the core. VASP's hold them there too.", "Nearly all the compounds of Cm from which the hull is built are copies of like elements' compounds, so a missing competing phase is likelier than usual.", "Pm is calculated as trivalent, with its 4f electrons held in the core, so their moment and levels are left out. Its PAW file is pslibrary's, regenerated with an added f projector that was set by agreement with VASP.", "The gap in r²SCAN is usually too narrow, but the 4f levels that are left out, above all Pr's and Tb's, can really lie inside a wide gap, and make the real one narrower still.", "With spin–orbit coupling a gap in r²SCAN is usually too narrow, so it needn't be nearer the real one than the gap without.", "The ground state's values with spin–orbit coupling are our DFT code's without it, plus the changes that VASP finds in r²SCAN, since our DFT code can't add it with our PAW files that hold 4f electrons in the core."], "caution": "Some of these results are doubtful; see the notes after them.", "values": {"magnetic_order_without_4f_moments": "ferromagnetic", "kind_of_order_is_decided_in_this_method": false, "net_moment_without_4f_moments_μB_per_formula_unit": 7.0, "magnetisation_without_4f_moments_T": 0.48, "site_moments_without_4f_moments_μB": {"Cm": 6.45}, "with_spin_orbit": {"sizes_of_spin_moments_without_4f_moments_μB": {"Cm": 6.15}, "net_spin_moment_without_4f_moments_μB_per_formula_unit": 6.84}, "without_it_on_the_same_k_points": {"sizes_of_spin_moments_without_4f_moments_μB": {"Cm": 6.3}, "net_spin_moment_without_4f_moments_μB_per_formula_unit": 7.0}, "list_of_orders": [{"order": "spins opposed in half of the Cm–Cm pairs at 6.08 Å, all at 6.41 Å and all at 7.31 Å", "energy_meV_per_magnetic_atom": -0.4}, {"order": "spins opposed in half of the Cm–Cm pairs at 6.08 Å, all at 6.41 Å and half at 7.31 Å", "energy_meV_per_magnetic_atom": -0.2}, {"order": "spins opposed in half of the Cm–Cm pairs at 6.08 Å, none at 6.41 Å and all at 7.31 Å", "energy_meV_per_magnetic_atom": -0.2}, {"order": "parallel spins", "energy_meV_per_magnetic_atom": 0}, {"order": "spins opposed in all of the Cm–Cm pairs at 6.08 Å, none at 6.41 Å and none at 7.31 Å", "energy_meV_per_magnetic_atom": 0.2}]}, "structure": {"cell": {"a": 7.307, "c": 6.408}, "sites": [["Pm", "2a", 0, 0, 0], ["Cm", "2c", 0, 0.5, 0.25], ["V", "2b", 0, 0, 0.5], ["V", "2d", 0, 0.5, 0.75], ["O", "8i", 0.1806, 0, 0.6697], ["O", "8i", 0.3193, 0, 0.0807]], "relaxed_in": "r²SCAN", "starting_structure": "a guess, made by putting other elements into another crystal's structure, with its cell estimated from like compounds, by learned potentials and a fit to DFT's volumes"}, "ground_state": {"method": "r²SCAN", "program": "our DFT code", "energy_above_hull_meV_per_atom": 0}, "notes_on_the_results": {"notes": ["By their coarse meshes of k-points, the list's energies can be several meV off.", "The magnetic order is undecided, since the lowest states are too close to rank with confidence. One of them has opposed spins and no net moment, and the values are for another.", "No state is clearly lower than this one, of those found from five collinear starts. The list's distances and energies, per Cm, are from rougher runs with fewer k-points, on the structure relaxed from parallel spins. With the full k-points, and relaxed only where that promised a gain, the best other state lies 0.4 meV per Cm lower. That is so slight that parallel spins are shown by convention. The gap depends on the order: in r²SCAN and on the same k-points, another state, with opposed spins and no net moment, has a gap that is 0.13 eV wider.", "The ground state's band edges weren't searched for again with spin–orbit coupling, so its gap with that may be too wide."]}}